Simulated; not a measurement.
{"material": "P-3m1 Ge₂As₂Te₅(0001) on P-4m2 Ga₂AsP(100) [zincblende (110)]", "family": "junctions of semiconductors and insulators", "design": {"substrate": "Ga2AsP", "film": "Ge2As2Te5", "fit": 1}, "method": "One abrupt interface between two stoichiometric slabs in vacuum, at 0 K, with the film strained to the substrate. Indices are on the axes of each space group's standard setting. Each crystal was relaxed beforehand in r²SCAN+rVV10 in VASP. The learned potential PET-MAD ranked its faces and endings, and with D3 chose the arrangement, and but for magnetic metals and some other magnets set the film's thinning and inner displacements and each slab's far face, which DFT holds as they are. r²SCAN+rVV10 in our DFT code (PAW, 480 eV, dipole correction) relaxed up to 6 Å on each side of the interface, and the same atoms of each slab alone, for up to three pairs of endings. The values are those of the pair with the highest work of separation less the cost of its two cuts, which is the potential's less what the bare slabs gain in DFT. Band edges are those of the unstrained bulk crystals in HSE06, plus any spin–orbit shift from r²SCAN in VASP, lined up by the atoms' potentials in each slab's middle, and followed to the interface along any field there.", "check_against_measurements": {"summary": "The valence offsets were compared with published measurements on 103 pairs, whatever face was measured, and the conduction offsets on 40, many of them derived from measured gaps. They were 0.91 and 0.93 eV off (root mean square). Half of the valence offsets were within 0.38 eV, but 19 missed by over 1 eV, and the worst by 3.9 eV. Sorted afterwards, those with a face that is said to be made neutral by a partly filled plane, or with a warning of a field, did no better than predicting no change, and those with a gap of over 6 eV were about 1.2 eV off. The work and the dipole are unchecked. About a fifth of the library was added after this comparison: most of its magnets, ordered alloys and semimetals, every crystal of over 24 atoms, and those with Pr, Nd or a noble gas.", "properties": {"valence offset": {"bar": "missed, with a mean error in a change of 0.92 eV, against a bar of 0.35 and 1.76 for predicting no change", "least_change_taken_as_resolved": "0.95 eV"}, "conduction offset": {"bar": "missed, with a mean error in a change of 0.70 eV, against a bar of 0.35 and 1.42 for predicting no change", "least_change_taken_as_resolved": "0.95 eV"}}}, "warnings": ["Spin–orbit coupling may close or invert Ge₂As₂Te₅'s gap, which these edges don't allow for, so they may be out by a few tenths of an eV.", "Under this face, Ga₂AsP's ordered cell has planes with unlike shares of As and P, where a random alloy's are alike. So its bare levels and the values belong to this ordering and ending, and needn't be the alloy's.", "Ga₂AsP is a small ordered cell, which stands for a crystal whose mixed atoms are usually disordered. Its gap and band edges may differ from a random one's by a few tenths of an eV.", "Nothing tests how far the two crystals would react in time, or whether this interface could be grown. Other faces, endings or oxygen contents can give very different values."], "caution": "Some of these results are doubtful; see the notes after them.", "substrate": {"formula": "Ga2AsP", "space_group": "P-4m2", "lattice_lengths_A": [3.912, 3.912, 5.561], "face": "(100)", "cells_in_the_ending": 1, "outer_planes_before_relaxing": "GaP, GaAs at 2.0 Å", "on_the_relaxed_bare_face": "each element's outermost atom lies at a depth of 0.0 Å for P, 0.5 Å for Ga and 2.1 Å for As", "hse06_gap_eV": 1.76, "r2scan_rvv10_gap_without_spin_orbit_coupling_eV": 1.45, "spin_orbit_coupling_included": true, "bare_ionisation_energy_eV": 5.4, "bare_electron_affinity_eV": 3.64}, "film": {"formula": "Ge2As2Te5", "space_group": "P-3m1", "lattice_lengths_A": [4.111, 4.111, 16.885], "face": "(0001)", "cells_in_the_ending": 1, "outer_planes_before_relaxing": "Te, As at 1.5 Å", "on_the_relaxed_bare_face": "each element's outermost atom lies at a depth of 0.0 Å for Te, 1.5 Å for As and 5.1 Å for Ge", "note": "The lattice lengths are the unstrained crystal's, and the bare levels the strained film's.", "hse06_gap_eV": 0.45, "r2scan_rvv10_gap_without_spin_orbit_coupling_eV": 0.33, "spin_orbit_coupling_included": true, "bare_ionisation_energy_eV": 4.82, "bare_electron_affinity_eV": 4.37}, "fit": "6 cells of Ge₂As₂Te₅(0001) on 4 of Ga₂AsP(100), with [11-20] along [010], in 87.0 Å² and 204 atoms; the film is strained by +4.1% and −4.8% in the plane and +1.2% along its normal", "values": {"valence_offset_eV": 0.25, "conduction_offset_eV": -1.06, "work_of_separation_J_per_m2": 0.31, "shortest_distance_across_A": 2.73, "interface_dipole_eV": -0.34, "alignment": "straddling (type I), with the lower conduction edge in Ge₂As₂Te₅ and the higher valence edge in Ge₂As₂Te₅"}, "standard_errors": {}, "definitions": {"valence_offset_eV": "The film's valence edge less the substrate's.", "conduction_offset_eV": "The film's conduction edge less the substrate's.", "work_of_separation_J_per_m2": "The energy to part the interface into two relaxed slabs, with the film still strained.", "shortest_distance_across_A": "The shortest distance between an atom of the substrate and one of the film.", "interface_dipole_eV": "How far joining raises the film's levels against the substrate's, from where a common vacuum level puts them."}, "search": ["the learned potential PET-MAD, with D3's dispersion, relaxed 32 placings of 2 pairs of endings, and has a work of separation of 0.31 J/m² for this one", "Ga₂AsP ends, before relaxing and in one cell of its face, in GaP, GaAs at 2.0 Å", "Ge₂As₂Te₅ ends, before relaxing and in one cell of its face, in Te, As at 1.5 Å", "Ga₂AsP's indices are on its ordered cell's axes, and its (100) is the (110) face of its parent zincblende"], "other_endings": ["in the same DFT with Ga₂AsP ending in GaAs, GaP at 2.0 Å, which ranks 0.07 J/m² behind: valence offset +0.56 eV, conduction offset −0.75 eV, dipole +0.00 eV and work of separation 0.24 J/m², with a bare ionisation energy of 5.39 eV for Ga₂AsP and Te–As nearest across (its joined cell's furthest atom, of Ga, moved 0.63 Å; less sure, for a field in a slab)"], "bonding": "shortest distance across 2.73 Å (Te–P, the film's atom first); contacts within 1.17 times their covalent radii and 0.7 Å of both atoms' shortest: Te–P 2.3 per nm² at 2.73–2.74 Å, Te–Ga 4.6 per nm² at 2.77–2.96 Å", "structure": {"cell_A": [[3.912, 0.0, 0.0], [0.0, 22.245, 0.0], [0.0, 0.0, 69.12]], "symbols": "Ga As Ga P Ga As Ga P Ga As Ga P Ga As Ga P Ga As Ga P Ga As Ga P Ga As Ga P Ga As Ga P Ga As Ga P Ga As Ga P Ga As Ga P Ga As Ga P Ga As Ga P Ga As Ga P Ga As Ga P Ga As Ga P Ga As Ga P Ga As Ga P Ga As Ga P Ga As Ga P Ga As Ga P Ga As Ga P Ga As Ga P Ga As Ga P Te As Te Ge Te Ge Te As Te Te As Te Ge Te Ge Te As Te Te As Te Ge Te Ge Te As Te Te As Te Ge Te Ge Te As Te Te As Te Ge Te Ge Te As Te Te As Te Ge Te Ge Te As Te Te As Te Ge Te Ge Te As Te Te As Te Ge Te Ge Te As Te Te As Te Ge Te Ge Te As Te Te As Te Ge Te Ge Te As Te Te As Te Ge Te Ge Te As Te Te As Te Ge Te Ge Te As Te", "substrate_atoms": 96, "positions_from_the_learned_potential_A": [[1.96, 4.55, 7.67], [0.0, 0.17, 6.93], [0.01, 1.43, 9.06], [1.96, 2.78, 9.2], [1.96, 4.15, 11.15], [0.0, 0.04, 11.1], [0.0, 1.44, 13.08], [1.96, 2.78, 13.08], [1.96, 4.12, 15.04], [0.0, 0.0, 15.04], [0.0, 1.44, 16.99], [1.96, 2.78, 16.99], [1.96, 4.12, 18.95], [0.0, 0.0, 18.95], [0.0, 1.44, 20.9], [1.96, 2.78, 20.9], [1.96, 4.12, 22.86], [0.0, 0.0, 22.86], [3.88, 1.37, 24.87], [1.93, 2.71, 24.76], [1.89, 4.1, 26.64], [3.81, 0.01, 26.94], [3.77, 1.85, 28.6], [1.8, 3.13, 28.74], [1.96, 10.11, 7.67], [0.0, 5.73, 6.93], [0.01, 7.0, 9.06], [1.96, 8.34, 9.2], [1.96, 9.71, 11.15], [0.0, 5.6, 11.1], [0.0, 7.0, 13.08], [1.96, 8.34, 13.08], [1.96, 9.68, 15.04], [0.0, 5.56, 15.04], [0.0, 7.0, 16.99], [1.96, 8.34, 16.99], [1.96, 9.68, 18.95], [0.0, 5.56, 18.95], [0.0, 7.0, 20.9], [1.96, 8.34, 20.9], [1.96, 9.68, 22.86], [0.0, 5.56, 22.86], [0.0, 7.05, 24.79], [1.97, 8.39, 24.83], [2.05, 9.67, 26.86], [3.86, 5.5, 26.64], [0.08, 6.89, 28.59], [2.04, 8.19, 28.71], [1.96, 15.67, 7.67], [0.0, 11.29, 6.93], [0.01, 12.56, 9.06], [1.96, 13.91, 9.2], [1.96, 15.27, 11.15], [0.0, 11.16, 11.1], [0.0, 12.56, 13.08], [1.96, 13.9, 13.08], [1.96, 15.24, 15.04], [0.0, 11.12, 15.04], [0.0, 12.56, 16.99], [1.96, 13.9, 16.99], [1.96, 15.24, 18.95], [0.0, 11.12, 18.95], [0.0, 12.56, 20.9], [1.96, 13.9, 20.9], [1.96, 15.24, 22.86], [0.0, 11.12, 22.86], [0.03, 12.49, 24.87], [1.98, 13.83, 24.76], [2.02, 15.22, 26.63], [0.09, 11.13, 26.94], [0.14, 12.97, 28.6], [2.1, 14.25, 28.73], [1.96, 21.23, 7.67], [0.0, 16.85, 6.93], [0.01, 18.12, 9.06], [1.96, 19.47, 9.2], [1.96, 20.83, 11.15], [0.0, 16.72, 11.1], [0.0, 18.12, 13.08], [1.96, 19.46, 13.08], [1.96, 20.81, 15.04], [0.0, 16.68, 15.04], [0.0, 18.12, 16.99], [1.96, 19.46, 16.99], [1.96, 20.81, 18.95], [0.0, 16.68, 18.95], [0.0, 18.12, 20.9], [1.96, 19.46, 20.9], [1.96, 20.81, 22.86], [0.0, 16.68, 22.86], [3.91, 18.17, 24.79], [1.94, 19.52, 24.83], [1.86, 20.8, 26.85], [0.05, 16.63, 26.64], [3.82, 18.01, 28.59], [1.86, 19.3, 28.7], [0.99, 10.11, 62.19], [2.95, 11.12, 60.6], [2.95, 9.02, 58.69], [0.99, 10.18, 57.01], [2.95, 11.64, 55.21], [2.95, 8.96, 53.42], [0.99, 10.41, 51.69], [2.94, 11.47, 49.82], [2.94, 9.21, 48.28], [0.99, 10.25, 45.1], [2.95, 11.31, 43.55], [2.95, 9.09, 41.61], [0.99, 10.18, 39.93], [2.95, 11.64, 38.12], [2.95, 8.96, 36.33], [0.94, 10.43, 34.72], [3.06, 11.47, 32.99], [2.8, 9.5, 31.04], [2.95, 6.4, 62.19], [0.99, 7.42, 60.6], [0.99, 5.32, 58.69], [2.95, 6.48, 57.01], [0.99, 7.93, 55.21], [0.99, 5.25, 53.42], [2.95, 6.7, 51.69], [0.98, 7.76, 49.82], [0.99, 5.5, 48.28], [2.95, 6.54, 45.1], [0.99, 7.6, 43.55], [0.99, 5.39, 41.61], [2.95, 6.48, 39.93], [0.99, 7.93, 38.12], [0.99, 5.25, 36.33], [2.85, 6.82, 34.46], [0.88, 7.94, 32.59], [0.92, 5.69, 30.98], [0.99, 2.69, 62.19], [2.95, 3.71, 60.6], [2.95, 1.61, 58.69], [0.99, 2.77, 57.01], [2.95, 4.22, 55.21], [2.95, 1.54, 53.42], [0.99, 3.0, 51.69], [2.94, 4.05, 49.82], [2.94, 1.79, 48.28], [0.99, 2.84, 45.1], [2.95, 3.89, 43.55], [2.95, 1.68, 41.61], [0.99, 2.77, 39.93], [2.95, 4.22, 38.12], [2.95, 1.54, 36.33], [1.01, 3.12, 34.54], [3.15, 4.12, 32.68], [3.08, 1.67, 31.37], [2.95, 21.23, 62.19], [0.99, 0.0, 60.6], [0.99, 20.15, 58.69], [2.95, 21.31, 57.01], [0.99, 0.52, 55.21], [0.99, 20.08, 53.42], [2.95, 21.53, 51.69], [0.98, 0.35, 49.82], [0.99, 20.33, 48.28], [2.95, 21.37, 45.1], [0.99, 0.18, 43.55], [0.99, 20.22, 41.61], [2.95, 21.31, 39.93], [0.99, 0.52, 38.12], [0.99, 20.08, 36.33], [2.99, 21.55, 34.72], [0.88, 0.35, 32.99], [1.15, 20.63, 31.02], [0.99, 17.52, 62.19], [2.95, 18.54, 60.6], [2.95, 16.44, 58.69], [0.99, 17.6, 57.01], [2.95, 19.05, 55.21], [2.95, 16.37, 53.42], [0.99, 17.83, 51.69], [2.94, 18.88, 49.82], [2.94, 16.62, 48.28], [0.99, 17.67, 45.1], [2.95, 18.72, 43.55], [2.95, 16.51, 41.61], [0.99, 17.6, 39.93], [2.95, 19.05, 38.12], [2.95, 16.37, 36.33], [1.09, 17.95, 34.45], [3.07, 19.06, 32.58], [3.02, 16.82, 30.99], [2.95, 13.82, 62.19], [0.99, 14.83, 60.6], [0.99, 12.73, 58.69], [2.95, 13.89, 57.01], [0.99, 15.35, 55.21], [0.99, 12.67, 53.42], [2.95, 14.12, 51.69], [0.98, 15.18, 49.82], [0.99, 12.91, 48.28], [2.95, 13.96, 45.1], [0.99, 15.01, 43.55], [0.99, 12.8, 41.61], [2.95, 13.89, 39.93], [0.99, 15.35, 38.12], [0.99, 12.67, 36.33], [2.92, 14.24, 34.54], [0.79, 15.23, 32.7], [0.86, 12.79, 31.37]], "relaxed_positions_A": [[1.96, 4.55, 7.67], [0.0, 0.17, 6.93], [0.01, 1.43, 9.06], [1.96, 2.78, 9.2], [1.96, 4.15, 11.15], [0.0, 0.04, 11.1], [0.0, 1.44, 13.08], [1.96, 2.78, 13.08], [1.96, 4.12, 15.04], [0.0, 0.0, 15.04], [0.0, 1.44, 16.99], [1.96, 2.78, 16.99], [1.96, 4.12, 18.95], [0.0, 0.0, 18.95], [0.0, 1.44, 20.9], [1.96, 2.78, 20.9], [1.96, 4.12, 22.86], [0.0, 0.0, 22.86], [3.88, 1.38, 24.86], [1.93, 2.71, 24.77], [1.9, 4.1, 26.64], [3.81, 0.02, 26.94], [3.77, 1.88, 28.56], [1.81, 3.13, 28.74], [1.96, 10.11, 7.67], [0.0, 5.73, 6.93], [0.01, 7.0, 9.06], [1.96, 8.34, 9.2], [1.96, 9.71, 11.15], [0.0, 5.6, 11.1], [0.0, 7.0, 13.08], [1.96, 8.34, 13.08], [1.96, 9.68, 15.04], [0.0, 5.56, 15.04], [0.0, 7.0, 16.99], [1.96, 8.34, 16.99], [1.96, 9.68, 18.95], [0.0, 5.56, 18.95], [0.0, 7.0, 20.9], [1.96, 8.34, 20.9], [1.96, 9.68, 22.86], [0.0, 5.56, 22.86], [0.0, 7.06, 24.79], [1.97, 8.4, 24.83], [2.06, 9.68, 26.86], [3.88, 5.51, 26.65], [0.13, 6.88, 28.61], [2.09, 8.17, 28.7], [1.96, 15.67, 7.67], [0.0, 11.29, 6.93], [0.01, 12.56, 9.06], [1.96, 13.91, 9.2], [1.96, 15.27, 11.15], [0.0, 11.16, 11.1], [0.0, 12.56, 13.08], [1.96, 13.9, 13.08], [1.96, 15.24, 15.04], [0.0, 11.12, 15.04], [0.0, 12.56, 16.99], [1.96, 13.9, 16.99], [1.96, 15.24, 18.95], [0.0, 11.12, 18.95], [0.0, 12.56, 20.9], [1.96, 13.9, 20.9], [1.96, 15.24, 22.86], [0.0, 11.12, 22.86], [0.03, 12.5, 24.86], [1.98, 13.84, 24.77], [2.01, 15.23, 26.64], [0.11, 11.14, 26.94], [0.14, 13.0, 28.55], [2.1, 14.26, 28.74], [1.96, 21.23, 7.67], [0.0, 16.85, 6.93], [0.01, 18.12, 9.06], [1.96, 19.47, 9.2], [1.96, 20.83, 11.15], [0.0, 16.72, 11.1], [0.0, 18.12, 13.08], [1.96, 19.46, 13.08], [1.96, 20.81, 15.04], [0.0, 16.68, 15.04], [0.0, 18.12, 16.99], [1.96, 19.46, 16.99], [1.96, 20.81, 18.95], [0.0, 16.68, 18.95], [0.0, 18.12, 20.9], [1.96, 19.46, 20.9], [1.96, 20.81, 22.86], [0.0, 16.68, 22.86], [3.91, 18.18, 24.79], [1.95, 19.52, 24.84], [1.85, 20.8, 26.86], [0.04, 16.64, 26.64], [3.79, 18.0, 28.61], [1.83, 19.29, 28.69], [0.99, 10.15, 62.25], [2.94, 11.17, 60.67], [2.94, 9.07, 58.76], [0.98, 10.23, 57.08], [2.94, 11.68, 55.27], [2.94, 9.0, 53.48], [0.99, 10.46, 51.76], [2.93, 11.51, 49.88], [2.94, 9.25, 48.35], [0.99, 10.3, 45.17], [2.94, 11.35, 43.61], [2.94, 9.14, 41.68], [0.98, 10.23, 39.99], [2.94, 11.68, 38.19], [2.94, 9.0, 36.39], [0.95, 10.48, 34.8], [3.07, 11.46, 33.02], [2.75, 9.48, 31.01], [2.94, 6.45, 62.25], [0.99, 7.46, 60.67], [0.99, 5.36, 58.76], [2.94, 6.52, 57.08], [0.99, 7.98, 55.27], [0.99, 5.3, 53.48], [2.94, 6.75, 51.76], [0.98, 7.81, 49.88], [0.98, 5.54, 48.35], [2.94, 6.59, 45.17], [0.99, 7.64, 43.61], [0.99, 5.43, 41.68], [2.94, 6.52, 39.99], [0.99, 7.98, 38.19], [0.99, 5.3, 36.39], [2.83, 6.86, 34.55], [0.7, 7.91, 32.53], [0.86, 5.69, 31.0], [0.99, 2.74, 62.25], [2.94, 3.75, 60.67], [2.94, 1.65, 58.76], [0.98, 2.81, 57.08], [2.94, 4.27, 55.27], [2.94, 1.59, 53.48], [0.99, 3.04, 51.76], [2.93, 4.1, 49.88], [2.94, 1.84, 48.35], [0.99, 2.88, 45.17], [2.94, 3.94, 43.61], [2.94, 1.72, 41.68], [0.98, 2.81, 39.99], [2.94, 4.27, 38.19], [2.94, 1.59, 36.39], [1.02, 3.12, 34.64], [3.14, 4.03, 32.77], [3.08, 1.68, 31.43], [2.94, 21.28, 62.25], [0.99, 0.05, 60.67], [0.99, 20.19, 58.76], [2.94, 21.35, 57.08], [0.99, 0.56, 55.27], [0.99, 20.12, 53.48], [2.94, 21.58, 51.76], [0.98, 0.39, 49.88], [0.98, 20.37, 48.35], [2.94, 21.42, 45.17], [0.99, 0.23, 43.61], [0.99, 20.26, 41.68], [2.94, 21.35, 39.99], [0.99, 0.56, 38.19], [0.99, 20.12, 36.39], [2.98, 21.61, 34.8], [0.86, 0.34, 33.02], [1.18, 20.6, 31.01], [0.99, 17.57, 62.25], [2.94, 18.58, 60.67], [2.94, 16.48, 58.76], [0.98, 17.64, 57.08], [2.94, 19.1, 55.27], [2.94, 16.42, 53.48], [0.99, 17.87, 51.76], [2.93, 18.93, 49.88], [2.94, 16.67, 48.35], [0.99, 17.71, 45.17], [2.94, 18.77, 43.61], [2.94, 16.55, 41.68], [0.98, 17.64, 39.99], [2.94, 19.1, 38.19], [2.94, 16.42, 36.39], [1.1, 17.99, 34.55], [3.23, 19.03, 32.53], [3.07, 16.81, 31.0], [2.94, 13.86, 62.25], [0.99, 14.88, 60.67], [0.99, 12.78, 58.76], [2.94, 13.94, 57.08], [0.99, 15.39, 55.27], [0.99, 12.71, 53.48], [2.94, 14.16, 51.76], [0.98, 15.22, 49.88], [0.98, 12.96, 48.35], [2.94, 14.0, 45.17], [0.99, 15.06, 43.61], [0.99, 12.85, 41.68], [2.94, 13.94, 39.99], [0.99, 15.39, 38.19], [0.99, 12.71, 36.39], [2.91, 14.24, 34.63], [0.79, 15.15, 32.77], [0.84, 12.8, 31.43]], "largest_force_eV_per_A": 0.021}, "notes_on_the_results": {"warnings": ["The slab of Ge₂As₂Te₅ carries a field, by which its levels are put 0.27 eV higher at the interface than in its middle. The values are less sure for that."]}, "run_times": ["structure search with the learned potential PET-MAD and D3 (204 atoms): 346 s on 16 vCPUs (AMD EPYC).", "r²SCAN+rVV10 potentials and edges of a bulk crystal in our DFT code, 2 runs (4 to 9 atoms): 7 to 10 s each on 16 vCPUs (Intel Xeon).", "HSE06 band edges of a bulk crystal in our DFT code, 2 runs (4 to 9 atoms): 6 to 16 s each on 16 vCPUs (AMD EPYC, Intel Xeon).", "r²SCAN+rVV10 relaxation of a slab in our DFT code, 5 runs (96 to 204 atoms): 90 to 3,297 s each on 16 vCPUs (AMD EPYC, Intel Xeon).", "r²SCAN+rVV10 single point of a slab in our DFT code, 2 runs (204 atoms): 505 to 541 s each on 60 vCPUs (AMD EPYC, Intel Xeon).", "r²SCAN+rVV10 single point of a slab in our DFT code, 3 runs (96 to 108 atoms): 126 to 281 s each on 16 vCPUs (AMD EPYC, Intel Xeon)."]}